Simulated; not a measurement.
{"title": "Diffusion of Cd through hexagonal NbN, as an interstitial", "series": ["Cd in conducting nitrides, between the sites", "Guests in hexagonal NbN, between the sites"], "method": "Plane-wave PAW DFT in our DFT code, in a neutral periodic cell of the ideal crystal, of fixed size, at 0 K, with no zero-point energy or spin–orbit coupling. The learned potential PET-OMat-S 1.0 proposed starting structures, and gives none of the values. r²SCAN relaxed them with quicker settings: a 2×2×2 k-mesh, a smearing of 0.2 eV, coarser grids, larger cores for a host's late metals, and plane waves that fade out around 390 eV. r²SCAN's energies are single points at those structures, on a 6×6×6 mesh (interpolated from a coarser one) with that cutoff at 510 eV and a search for lower electronic and magnetic states, and are extrapolated from a smearing of 0.1 eV to none. PBEsol, RPBE and optB86b-vdW gave single points on the coarse mesh, with spin only where r²SCAN has moments and with those structures stretched to each one's own lattice, and take r²SCAN's correction for the mesh.", "search": "The potential found 20 forms and tried 151 paths between them. r²SCAN then made 31 relaxations, screened the saddles that could matter by single points, and made 18 climbing-image elastic bands, from bent starts. No saddle's vibrations were calculated. The search lets the guest push out a host atom that stays near, but adds no other defect to the ideal crystal. This is diffusion through the perfect lattice, while in a real film grain boundaries are often much faster.", "definitions": "The migration barrier is the highest saddle of the lowest path found on which the guest can travel without end, over the defect's lowest form. The highest saddle over the guest's own element is the solution energy plus the barrier. The guest comes from hexagonal close-packed Cd. A relaxation volume is by how much the defect would swell the crystal at a fixed shape (which the bulk modulus also assumes), and directions are on the conventional cell's three axes.", "known_errors": "Interstitials' barriers in compounds haven't been checked against measurements. In tests, a final mesh 1.6 times as dense moved 9 barriers by 0.01 eV on average (0.4% of their size, and 0.03 eV at most), and 21 vacancies' formation energies by 0.03 eV on average (1.4% of their size, and 0.13 eV at most). Cells of twice the size moved 14 barriers by 0.09 eV on average (3.0% of their size, and 0.39 eV at most), and 12 vacancies' formation energies by 0.07 eV on average (2.3% of their size, and 0.29 eV at most). VASP in our DFT code's place moved 7 barriers by 0.01 eV on average (0.3% of their size, and 0.02 eV at most), and 4 vacancies' formation energies by 0.01 eV on average (0.3% of their size, and 0.02 eV at most). The search can miss a lower path or form. Of 53 routes that a test searched again, twice as hard and with other potentials, 4 ended with a saddle or a resting form over 0.1 eV lower, and 2 with one that much higher, by up to 23% of the barrier. ", "doubts": ["Some of these results are doubtful; see the notes after them."], "host": {"name": "hexagonal NbN", "structure": "WC type", "space_group": "P-6m2 (187)", "r²SCAN lattice constants, Å": [2.953, 2.953, 2.876], "r²SCAN bulk modulus, GPa": 332, "supercell": "128 sites, at least 11.5 Å from their images", "formation energy, eV per atom": {"r²SCAN": -1.33, "PBEsol": -1.33, "RPBE": -0.95, "optB86b-vdW": -1.34}, "r²SCAN mean Bader charges, e": {"Nb": 1.59, "N": -1.59}, "r²SCAN chemical potentials, in eV from the pure elements'": {"Nb-rich": {"Nb": 0.0, "N": -2.66}, "N-rich": {"Nb": -2.66, "N": 0.0}}}, "values": {"migration barrier, eV": {"r²SCAN": 2.09, "PBEsol": 1.96, "RPBE": 2.11, "optB86b-vdW": 1.93}, "solution energy, eV": {"r²SCAN": 13.96, "PBEsol": 13.83, "RPBE": 13.32, "optB86b-vdW": 13.74}, "highest saddle over the guest's own element, eV": {"r²SCAN": 16.05, "PBEsol": 15.79, "RPBE": 15.43, "optB86b-vdW": 15.67}, "directions": "That barrier is for travel within the (0 0 1) plane or any equivalent.", "migration barrier in all three dimensions, eV": {"r²SCAN": 2.71, "PBEsol": 2.64, "RPBE": 2.65, "optB86b-vdW": 2.58}, "with the guest never resting on a host atom's site": {"lowest such form over the lowest of all, eV": {"r²SCAN": 1.0, "PBEsol": 1.02, "RPBE": 1.24, "optB86b-vdW": 0.98}, "migration barrier from that form, eV": {"r²SCAN": 1.71, "PBEsol": 1.62, "RPBE": 1.41, "optB86b-vdW": 1.6}}, "agreement": "r²SCAN, PBEsol, RPBE and optB86b-vdW put the migration barrier from 1.93 to 2.11 eV, a spread of 9% of r²SCAN's value."}, "rates": {"about": "Each is log₁₀ of a rate in s⁻¹, as ν exp(−E/kT) with that functional's energy. ν is 3.6 THz, the frequency in a sine-shaped well of the limiting hop's r²SCAN height, length and mass. That leaves out the entropy and the number of equivalent hops, which can add two or more decades, and an error of 0.1 eV is 0.75 decades at 400 °C.", "one interstitial's passages over the highest saddle": {"100 °C": {"r²SCAN": -15.6, "PBEsol": -13.9, "RPBE": -15.9, "optB86b-vdW": -13.5}, "400 °C": {"r²SCAN": -3.1, "PBEsol": -2.1, "RPBE": -3.2, "optB86b-vdW": -1.9}, "800 °C": {"r²SCAN": 2.8, "PBEsol": 3.4, "RPBE": 2.7, "optB86b-vdW": 3.5}}}, "the lowest form, in r²SCAN": {"form": "The guest is on a site of Nb, 0.59 Å from its centre. Empty or shared site: Nb (3.5 Å from the guest). An atom of Nb (2.3 Å from the guest) lies off the sites, 2.02 Å from an atom of N. An atom of Nb (4.6 Å from the guest) lies off the sites, 1.93 Å from an atom of N.", "guest's nearest atoms' distances, Å": {"N": [2.15, 2.15, 2.17], "Nb": [2.29, 2.39]}, "guest's Bader charge, e": 0.34, "guest's Bader volume, Å³": 13.4, "guest's moment, μB": 0.0, "relaxation volume, Å³": 29.8, "atoms around the guest (x y z from it, Å)": "N 1.66 -0.93 -0.99; N -1.66 -0.93 -0.99; N 0.00 1.92 -1.00; Nb 0.00 0.06 2.29; Nb 0.00 0.04 -2.39; N 1.72 -0.97 2.07; N -1.72 -0.97 2.07; N 0.00 2.07 2.03; Nb 1.49 -2.53 0.60; Nb -1.49 -2.53 0.60; Nb -2.96 0.01 0.60; Nb 2.96 0.01 0.60; Nb -1.47 2.61 0.58; Nb 1.47 2.61 0.58; N 0.00 -3.38 -0.84"}, "the highest saddle, in r²SCAN": {"on a hop in which": "the guest moves 1.91 Å, an atom of Nb moves 1.61 Å and an atom of Nb moves 1.12 Å", "guest's nearest atoms' distances, Å": {"N": [1.96, 1.96, 2.26], "Nb": [2.38, 2.41, 2.44, 2.44]}, "guest's Bader charge, e": 0.21, "guest's Bader volume, Å³": 12.1, "guest's moment, μB": 0.01, "relaxation volume, Å³": 27.3, "atoms around the guest (x y z from it, Å)": "N -1.23 1.45 0.48; N 0.63 -1.80 0.48; N 1.94 1.12 0.36; Nb -1.45 -0.85 -1.69; Nb -1.23 -0.72 1.94; Nb 0.40 2.12 -1.15; Nb 2.03 -0.72 -1.15; Nb 0.36 2.00 1.84; Nb 1.91 -0.69 1.83; N -1.09 1.11 -2.59; N 0.42 -1.51 -2.59; N -2.63 -1.52 0.35; N 1.87 1.08 -2.54; Nb -2.61 1.93 -1.09; Nb 0.37 -3.23 -1.09"}, "path": {"about": "Energies here are r²SCAN's with the quicker settings, over form A, which is the lowest with the final ones. These hops can be repeated without end, and each round advances the guest by 2.95 Å along [1 0 0] on average.", "forms": {"A": {"energy, eV": 0.0, "form": "The guest is on a site of Nb, 0.59 Å from its centre. Empty or shared site: Nb (3.5 Å from the guest). An atom of Nb (2.3 Å from the guest) lies off the sites, 2.02 Å from an atom of N. An atom of Nb (4.6 Å from the guest) lies off the sites, 1.93 Å from an atom of N."}, "B": {"energy, eV": 1.03, "form": "The guest lies off the sites, 1.7 Å from the nearest."}}, "hops": [{"from": "A", "to": "B", "in which": "the guest moves 1.91 Å, an atom of Nb moves 1.61 Å and an atom of Nb moves 1.12 Å", "top, eV": 2.09}, {"from": "B", "to": "A", "in which": "the guest moves 1.91 Å, an atom of Nb moves 1.61 Å and an atom of Nb moves 1.12 Å", "top, eV": 2.09}]}, "notes_on_the_results": {"doubts": ["With the quicker settings r²SCAN also found a structure 0.36 eV under the lowest interstitial, in which the defect has come apart or disordered the host. It isn't counted."]}, "run_times": ["r²SCAN relaxation of the perfect supercell, in our DFT code (128 atoms): 78 s on 16 vCPUs (AMD EPYC).", "r²SCAN single points at the full cutoff, on the fine mesh with a search for lower electronic states, and on the coarse mesh, in our DFT code (128 atoms): 542 s on 16 vCPUs (AMD EPYC).", "single points in PBEsol, RPBE, optB86b-vdW, in our DFT code (128 atoms): 111 s on 8 vCPUs (AMD EPYC).", "relaxations of a reference crystal or molecule in each functional, in our DFT code, 8 runs (1 to 2 atoms): 7 to 19 s each on 8 vCPUs (AMD EPYC).", "a search for forms and paths with the learned potential PET-OMat-S 1.0, which only proposes structures, 2 runs (129 atoms): 2,808 to 3,110 s each on 8 vCPUs (AMD EPYC, Intel Xeon).", "a stretch of the search for the lowest path, which is many r²SCAN relaxations and elastic bands, in our DFT code (129 atoms): 533 s on one H100.", "r²SCAN single points at the full cutoff, on the fine mesh with a search for lower electronic states, and on the coarse mesh, in our DFT code, 4 runs (129 atoms): 32 to 51 s each on one H100.", "single points in PBEsol, RPBE, optB86b-vdW, in our DFT code (129 atoms): 39 s on one H100."]}